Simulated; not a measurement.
{"property": "nucleation of a metal on a surface: a small cluster, flat against heaped", "metal": "Sb", "atoms": 2, "substrate": "Ru(0001), with a full layer of H in fcc hollows", "series": ["Sb clusters on Ru(0001), with a full layer of H in fcc hollows, by the number of atoms", "Clusters of 2 atoms on Ru(0001), with a full layer of H in fcc hollows, by the metal", "Clusters of 2 Sb atoms, by the substrate"], "slab": "The slab was cut from the bulk crystal, with 4 atomic layers. The lowest 2 are held at the bulk's places. Its cell has 80 atoms.", "method": "Plane-wave PAW DFT, with a dipole correction, a 3×3 k-mesh and 0.15 eV of Gaussian smearing, from which the energies are extrapolated to none. r²SCAN+rVV10 (cutoff 510 eV) chose the structures. RPBE (510 eV) and PBEsol (510 eV) relaxed those again wherever they give a value, with no wider search. All are on r²SCAN+rVV10's lattice. In the DFT code each final energy had a search for lower electronic states with collinear spins, which doesn't try every magnetic order. There is no spin–orbit, zero-point or thermal term, and no vibrations were calculated. The free atom is in each method's lowest state, which needn't be the real atom's.", "search": "The learned potentials PET-MAD-S v1.6.0 and PET-OMat-S v1.0.0 (with D3) and a third one relaxed 350 random, grown and altered starts, and any that split or came within 4.3 Å of its periodic image was dropped. r²SCAN+rVV10 at 450 eV on a 2×2 k-mesh shifted off Γ began to relax 11 of their low structures, and went on with 2, of which 2 had the full settings. A potential also chose some of the relaxations' steps, but every structure here ends on DFT's own forces (at most 0.06 eV/Å, or 0.08 in the other relaxed methods).", "definitions": "A cluster is heaped if an atom sits on top of others, or stands over 1.2 Å above one and clearly further from the slab, so an upright one counts. Any other is called flat, and can be tilted, puckered or even three-dimensional. Either may be a saddle. One under which a bond of the slab has parted counts apart, as reacted. Reactions, alloying and defects weren't searched for. But for their difference, the energies are of the lower of flat and heaped, and a positive binding is a gain.", "known_errors": "This method missed our own marks against measurements. In r²SCAN+rVV10, dimers' binding on metals had a median error of 47% (0.09 eV; always guessing the measured median gives 34%), too strong in 6 of 14, with the right sign in 10 of 11 changes over 0.1 eV. Lone atoms' binding, nearly all on metals, had a median error of 26% (0.53 eV; always guessing the measured median gives 15%), too strong in 21 of 26, with the right sign in 48 of 62 changes over 0.1 eV. Whether the flat cluster of six is the lower gave the observed wetting in 50 of 59 pairs, and wrongly said 'wets' in 9 and 'does not wet' in 0, while guessing that metals alone are wetted gets 50. No nitride, silica or passivated face was among these. A search of twice the effort from another seed, on 25 random pairs of this sort, ended over 0.1 eV lower for 8 of 129 structures and as much higher for 1 (by at most 1.2 eV, or 11% of that one's binding against free atoms). It found 6 forms that the first hadn't, and missed 3. With a denser mesh (and a metal one layer thicker) or a wider sheet, the binding per atom of 12 clusters of four against free atoms moved by at most 0.09 eV (2%). Heaped less flat moved by at most 0.11 eV (10% of its mean size), but for one case whose new search missed the lowest heap, by 2.0 eV.", "doubts": ["Some of these results are doubtful; see the notes after them."], "energies_eV": {"heaped less flat, for the whole cluster (positive if flat is lower)": {"r²SCAN+rVV10": 2.51, "RPBE": 1.96, "PBEsol": 2.65}, "binding per atom, against lone adatoms": {"r²SCAN+rVV10": -0.03, "RPBE": -0.04, "PBEsol": -0.01}, "binding of the last atom, against a lone adatom": {"r²SCAN+rVV10": -0.06, "RPBE": -0.07, "PBEsol": -0.02}, "binding per atom, against free atoms": {"r²SCAN+rVV10": 3.34, "RPBE": 2.56, "PBEsol": 3.7}}, "agreement_on_the_sign": {"heaped less flat, for the whole cluster (positive if flat is lower)": "all 3 methods agree", "binding per atom, against lone adatoms": "too close to tell, as a value is within 0.04 eV of zero"}, "structures_in_r²SCAN+rVV10": {"surface_cell_ang": [[10.79, 0.0], [-5.39, 9.34]], "flat": {"shape": "a line", "raised_atoms": 0, "distances_between_neighbours_ang": [3.04], "each_atom's_nearest_in_the_slab_ang": ["Ru 2.62, Ru 2.63, Ru 2.72, H 2.84, H 2.85, H 2.97", "Ru 2.62, Ru 2.63, Ru 2.72, H 2.84, H 2.85, H 2.97"], "heights_over_the_clean_slab's_highest_atom_but_H_ang": [2.26, 2.26], "largest_move_of_a_slab_atom_but_H_ang": 0.18, "bader_charge_e": 0.63, "atoms'_Hirshfeld_moments_muB": [0.0, 0.0], "moment_of_the_cell_muB": 0.0, "work_function_eV": 4.62, "binding_within_the_cluster_lifted_off_and_frozen_eV": 1.83, "binding_of_that_frozen_cluster_to_the_slab_eV": 4.86, "distance_to_its_periodic_image_ang": 7.7, "atoms_from_its_middle_ang": ["Sb -0.76 -1.32 0.00", "Sb 0.76 1.32 0.00"], "nearest_slab_atoms_ang": ["Ru -0.63 1.95 -2.13", "Ru -2.00 -0.43 -2.13", "Ru -0.61 -2.79 -2.17", "Ru 2.11 1.93 -2.17", "Ru 0.76 -0.44 -2.08", "H -1.94 -3.59 -1.22", "H 2.14 3.48 -1.22", "H -0.66 3.48 -1.20", "H -3.34 -1.17 -1.20", "H 0.72 -3.59 -1.21", "H 3.46 1.17 -1.21", "H -2.00 1.15 -1.19", "H 2.11 -1.22 -1.20", "H 0.72 1.11 -3.15", "H -0.60 -1.18 -3.15"]}, "heaped": {"shape": "a line", "raised_atoms": 1, "distances_between_neighbours_ang": [2.63], "each_atom's_nearest_in_the_slab_ang": ["Ru 2.64, Ru 2.64, Ru 2.64, H 2.96, H 2.96, H 2.96", "H 4.66"], "heights_over_the_clean_slab's_highest_atom_but_H_ang": [2.2, 4.83], "largest_move_of_a_slab_atom_but_H_ang": 0.1, "bader_charge_e": 0.26, "atoms'_Hirshfeld_moments_muB": [-0.1, 1.2], "moment_of_the_cell_muB": 2.2, "work_function_eV": 4.6, "binding_within_the_cluster_lifted_off_and_frozen_eV": 2.68, "binding_of_that_frozen_cluster_to_the_slab_eV": 1.5, "distance_to_its_periodic_image_ang": 10.8, "atoms_from_its_middle_ang": ["Sb 0.00 0.00 -1.31", "Sb 0.00 0.00 1.31"], "nearest_slab_atoms_ang": ["Ru 0.00 -1.59 -3.42", "Ru 1.38 0.80 -3.42", "Ru -1.38 0.80 -3.42", "H 1.34 -2.38 -2.47", "H -1.33 -2.38 -2.47", "H -2.73 0.04 -2.47", "H 2.73 0.04 -2.47", "H 1.40 2.35 -2.47", "H -1.40 2.35 -2.47", "H 0.00 0.00 -4.42"]}}, "lone_adatom": {"binding_against_the_free_atom_eV": {"r²SCAN+rVV10": 3.37, "RPBE": 2.6, "PBEsol": 3.71}, "in_r²SCAN+rVV10": {"each_atom's_nearest_in_the_slab_ang": ["Ru 2.63, Ru 2.63, Ru 2.63, H 2.94, H 2.94, H 2.94"], "heights_over_the_clean_slab's_highest_atom_but_H_ang": [2.2], "largest_move_of_a_slab_atom_but_H_ang": 0.1, "bader_charge_e": 0.38, "atoms'_Hirshfeld_moments_muB": [0.0], "moment_of_the_cell_muB": 0.0, "work_function_eV": 4.8}}, "free_atom's_unpaired_electrons": {"r²SCAN+rVV10": 3.0, "RPBE": 3.0, "PBEsol": 3.0}, "clean_slab_in_r²SCAN+rVV10": {"work_function_eV": 5.06}, "notes_on_the_results": {"doubts": ["The lone adatom has pushed an H beneath the metal's top layer. So a binding against lone adatoms counts that gain for every one of them, and doesn't say how atoms bind when they meet on the intact surface."]}, "run_times": ["relaxations with a learned potential, and not DFT, 5 runs (81 to 82 atoms): 1 to 17 s each on one shared H100.", "search for a cluster's structures on the learned potential PET-MAD-S v1.6.0, 2 runs (81 to 82 atoms): 99 to 602 s each on 8 vCPUs (AMD EPYC, Intel Xeon).", "search for a cluster's structures on the learned potential PET-OMat-S v1.0.0, 2 runs (81 to 82 atoms): 65 to 344 s each on 8 vCPUs (AMD EPYC, Intel Xeon).", "r²SCAN+rVV10 points of a first look at a cluster, in the DFT code, 7 runs (81 to 82 atoms): 10 to 18 s each on one H100.", "r²SCAN+rVV10 points of a first look at a cluster (first steps chosen on PET-MAD-S v1.6.0, corrected to them), in the DFT code, 8 runs (81 to 82 atoms): 17 to 24 s each on one H100.", "r²SCAN+rVV10 points of a first look at a cluster (first steps chosen on PET-OMat-S v1.0.0, corrected to them), in the DFT code, 8 runs (81 to 82 atoms): 15 to 28 s each on one H100.", "r²SCAN+rVV10 points that relax a cluster, with the search for lower states (first steps chosen on PET-MAD-S v1.6.0, corrected to them), in the DFT code, 2 runs (82 atoms): 47 to 121 s each on one H100.", "RPBE points that relax a cluster, with the search for lower states (first steps chosen on PET-MAD-S v1.6.0, corrected to them), in the DFT code, 2 runs (82 atoms): 31 to 34 s each on one H100.", "PBEsol points that relax a cluster, with the search for lower states (first steps chosen on PET-MAD-S v1.6.0, corrected to them), in the DFT code, 2 runs (82 atoms): 37 to 38 s each on one H100.", "r²SCAN+rVV10 single points of a cluster lifted off its slab, with the search for lower states, in the DFT code, 2 runs (2 atoms): 10 to 11 s each on one H100.", "r²SCAN+rVV10 relaxation of a clean slab (80 atoms): 507 s on 16 vCPUs (AMD EPYC).", "test of whether clusters break a slab's bonds, on the learned potential PET-MAD-S v1.6.0 (84 atoms): 196 s on 4 vCPUs (AMD EPYC).", "test of whether clusters break a slab's bonds, on the learned potential PET-OMat-S v1.0.0 (84 atoms): 117 s on 4 vCPUs (AMD EPYC).", "drawing of a cluster's random starts, 14 runs (81 to 86 atoms): 2 to 4 s each on 4 vCPUs (AMD EPYC, Intel Xeon).", "r²SCAN+rVV10 points that relax a cluster, with the search for lower states, in the DFT code, 2 runs (81 atoms): 41 to 45 s each on one H100.", "RPBE relaxation of a clean slab, 2 runs (80 atoms): 26 to 483 s each on 16 vCPUs (AMD EPYC).", "RPBE points that relax a cluster, with the search for lower states, in the DFT code, 2 runs (81 atoms): 25 s each on one H100.", "PBEsol relaxation of a clean slab, 2 runs (80 atoms): 29 to 568 s each on 16 vCPUs (AMD EPYC).", "PBEsol points that relax a cluster, with the search for lower states, in the DFT code, 2 runs (81 atoms): 22 to 25 s each on one H100.", "r²SCAN+rVV10 single point of a clean slab, with the search for lower states, in the DFT code (80 atoms): 492 s on 16 vCPUs (AMD EPYC).", "r²SCAN+rVV10 states of a free atom in the DFT code (1 atoms): 122 s on 8 vCPUs (AMD EPYC).", "RPBE single point of a clean slab, with the search for lower states, in the DFT code (80 atoms): 256 s on 16 vCPUs (AMD EPYC).", "RPBE states of a free atom in the DFT code (1 atoms): 24 s on 8 vCPUs (Intel Xeon).", "PBEsol single point of a clean slab, with the search for lower states, in the DFT code (80 atoms): 253 s on 16 vCPUs (AMD EPYC).", "PBEsol states of a free atom in the DFT code (1 atoms): 46 s on 8 vCPUs (Intel Xeon)."]}